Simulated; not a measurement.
{"series": "Reactions of MoH2Cp2 in the gas: exchange at Mo–H", "what_changes": "the other molecule", "about": "These values are gathered from the members' own records, and the series may have further members that aren't given here. A pair of members is compared in the methods that have both. The methods disagree on it if two put it in opposite orders, each by more than any stated margin, and it's otherwise too close to tell if one is within that margin. Signs are counted likewise. A percentage is null where the mean size is within the margin. Agreement between methods doesn't show that they're right.", "quantities": [{"quantity": "the reaction's enthalpy at 298 K, in kJ/mol", "methods_and_checks": ["Single points in def2-TZVPD in PySCF, on ωB97X-D3(BJ) structures (or in a few cases ωB97X-V's) that the learned potential OrbMol-v2 proposed, with harmonic thermal terms. Each is one reaction of free molecules in the gas, which was listed by rule, and the pair may react faster in another way. Against measurements on small molecules, ωB97M-V missed three of our five marks. Its reaction enthalpies are off by 7 kJ/mol on average (8%) in 27 cases with no transition metal, which passed, and by 20 (24%) in 14 with one, which missed. Its 16 rates of abstraction are off threefold on average, which passed. Its 12 other rates are off twentyfold, and their changes between like cases by 106%, which missed. The worst are its only two of transition metals: Ti(NMe2)4 with NH3 is ten million times too slow, for no known reason, and Fe(CO)4 with H2, which changes spin, 20,000 times too fast. Its 20 activation energies are off by 7 kJ/mol (42%), which missed. In that order CCSD(T), which lacks that Ti case, is off by 6%, 16%, elevenfold, eightfold and 21%. Four more cases have no calculated rate. Nearly all the rates are of silanes and germanes, and none is of Mo, W, Ru, Rh or Ir, nor of an exchange between centres, a silylation, an addition to an oxo or a transfer of O."], "members": [{"member": "MoH2Cp2 + (CH3)2NNH2 → MoH(CH3N(CH3)NH)Cp2 + H2 (Cp is cyclopentadienyl, C5H5)", "ωB97M-V": 58.9, "PW6B95-D3(BJ)": 53.3, "PBE0-D3(BJ)": 64.3, "r²SCAN-D4": 46.9}, {"member": "MoH2Cp2 + (CH3)3CNH2 → MoH((CH3)3CNH)Cp2 + H2 (Cp is cyclopentadienyl, C5H5)", "ωB97M-V": 71.5, "PW6B95-D3(BJ)": 63.6, "PBE0-D3(BJ)": 75.2, "r²SCAN-D4": 63.5}, {"member": "MoH2Cp2 + Al(C2H5)3 → MoH(C2H5)Cp2 + AlH(C2H5)2 (Cp is cyclopentadienyl, C5H5)", "ωB97M-V": 67.6, "PW6B95-D3(BJ)": 63.4, "PBE0-D3(BJ)": 70.9, "r²SCAN-D4": 68.1}, {"member": "MoH2Cp2 + Al(CH3)2Cl → MoHCp2Cl + AlH(CH3)2 (Cp is cyclopentadienyl, C5H5)", "ωB97M-V": 111.9, "PW6B95-D3(BJ)": 107.0, "PBE0-D3(BJ)": 112.5, "r²SCAN-D4": 113.0}, {"member": "MoH2Cp2 + Al(CH3)3 → MoH(CH3)Cp2 + AlH(CH3)2 (Cp is cyclopentadienyl, C5H5)", "ωB97M-V": 83.3, "PW6B95-D3(BJ)": 80.1, "PBE0-D3(BJ)": 85.5, "r²SCAN-D4": 84.1}, {"member": "MoH2Cp2 + Al(N(CH3)2)3 → MoH(N(CH3)2)Cp2 + AlH(N(CH3)2)2 (Cp is cyclopentadienyl, C5H5)", "ωB97M-V": 120.2, "PW6B95-D3(BJ)": 115.4, "PBE0-D3(BJ)": 118.2, "r²SCAN-D4": 113.7}, {"member": "MoH2Cp2 + AlCl3 → MoHCp2Cl + AlHCl2 (Cp is cyclopentadienyl, C5H5)", "note": "Its own record has doubts.", "ωB97M-V": 83.8, "PW6B95-D3(BJ)": 79.1, "PBE0-D3(BJ)": 84.6, "r²SCAN-D4": 86.1}, {"member": "MoH2Cp2 + AlI3 → MoHCp2I + AlHI2 (Cp is cyclopentadienyl, C5H5)", "note": "Its own record has doubts.", "ωB97M-V": 50.2, "PW6B95-D3(BJ)": 47.0, "PBE0-D3(BJ)": 52.1, "r²SCAN-D4": 57.4}, {"member": "MoH2Cp2 + BCl3 → MoHCp2Cl + BHCl2 (Cp is cyclopentadienyl, C5H5)", "ωB97M-V": 13.1, "PW6B95-D3(BJ)": 7.7, "PBE0-D3(BJ)": 15.8, "r²SCAN-D4": 14.1}, {"member": "MoH2Cp2 + CH3CH(CH3)OH → MoH(CH3CH(CH3)O)Cp2 + H2 (Cp is cyclopentadienyl, C5H5)", "ωB97M-V": 29.3, "PW6B95-D3(BJ)": 23.2, "PBE0-D3(BJ)": 35.9, "r²SCAN-D4": 14.6}, {"member": "MoH2Cp2 + CH3CH2OH → MoH(CH3CH2O)Cp2 + H2 (Cp is cyclopentadienyl, C5H5)", "ωB97M-V": 27.1, "PW6B95-D3(BJ)": 22.5, "PBE0-D3(BJ)": 32.2, "r²SCAN-D4": 10.1}, {"member": "MoH2Cp2 + CH3OH → MoH(CH3O)Cp2 + H2 (Cp is cyclopentadienyl, C5H5)", "ωB97M-V": 29.1, "PW6B95-D3(BJ)": 23.9, "PBE0-D3(BJ)": 33.9, "r²SCAN-D4": 11.4}, {"member": "MoH2Cp2 + H2O2 → MoH(OOH)Cp2 + H2 (Cp is cyclopentadienyl, C5H5)", "ωB97M-V": -5.0, "PW6B95-D3(BJ)": -9.7, "PBE0-D3(BJ)": 3.3, "r²SCAN-D4": -26.2}, {"member": "MoH2Cp2 + HBr → MoHCp2Br + H2 (Cp is cyclopentadienyl, C5H5)", "ωB97M-V": -65.1, "PW6B95-D3(BJ)": -73.1, "PBE0-D3(BJ)": -65.1, "r²SCAN-D4": -68.5}, {"member": "MoH2Cp2 + HCOOH → MoH(HCOO)Cp2 + H2 (Cp is cyclopentadienyl, C5H5)", "ωB97M-V": -16.6, "PW6B95-D3(BJ)": -20.1, "PBE0-D3(BJ)": -7.0, "r²SCAN-D4": -26.1}, {"member": "MoH2Cp2 + HCl → MoHCp2Cl + H2 (Cp is cyclopentadienyl, C5H5)", "ωB97M-V": -48.2, "PW6B95-D3(BJ)": -55.4, "PBE0-D3(BJ)": -46.6, "r²SCAN-D4": -55.1}, {"member": "MoH2Cp2 + HI → MoHCp2I + H2 (Cp is cyclopentadienyl, C5H5)", "ωB97M-V": -72.9, "PW6B95-D3(BJ)": -83.1, "PBE0-D3(BJ)": -76.3, "r²SCAN-D4": -73.8}, {"member": "MoH2Cp2 + HN(CH3)2 → MoH(N(CH3)2)Cp2 + H2 (Cp is cyclopentadienyl, C5H5)", "ωB97M-V": 53.7, "PW6B95-D3(BJ)": 48.1, "PBE0-D3(BJ)": 56.3, "r²SCAN-D4": 41.8}, {"member": "MoH2Cp2 + N2H4 → MoH(NH2NH)Cp2 + H2 (Cp is cyclopentadienyl, C5H5)", "note": "Its own record has doubts.", "ωB97M-V": 51.8, "PW6B95-D3(BJ)": 45.0, "PBE0-D3(BJ)": 52.4, "r²SCAN-D4": 34.5}, {"member": "MoH2Cp2 + Si2Cl6 → MoH(SiCl3)Cp2 + SiHCl3 (Cp is cyclopentadienyl, C5H5)", "note": "Its own record has doubts.", "ωB97M-V": -96.4, "PW6B95-D3(BJ)": -94.7, "PBE0-D3(BJ)": -83.1, "r²SCAN-D4": -73.2}, {"member": "MoH2Cp2 + Si2H6 → MoH(SiH3)Cp2 + SiH4 (Cp is cyclopentadienyl, C5H5)", "note": "Its own record has doubts.", "ωB97M-V": -44.9, "PW6B95-D3(BJ)": -44.3, "PBE0-D3(BJ)": -36.2, "r²SCAN-D4": -29.4}, {"member": "MoH2Cp2 + SiCl4 → MoHCp2Cl + SiHCl3 (Cp is cyclopentadienyl, C5H5)", "ωB97M-V": 27.6, "PW6B95-D3(BJ)": 21.0, "PBE0-D3(BJ)": 27.2, "r²SCAN-D4": 25.9}, {"member": "MoH2Cp2 + SiH2Cl2 → MoH(SiHCl2)Cp2 + H2 (Cp is cyclopentadienyl, C5H5)", "ωB97M-V": -69.0, "PW6B95-D3(BJ)": -75.9, "PBE0-D3(BJ)": -72.0, "r²SCAN-D4": -60.5}, {"member": "MoH2Cp2 + SiH2Cl2 → MoHCp2Cl + SiH3Cl (Cp is cyclopentadienyl, C5H5)", "ωB97M-V": 34.0, "PW6B95-D3(BJ)": 28.3, "PBE0-D3(BJ)": 34.3, "r²SCAN-D4": 32.7}, {"member": "MoH2Cp2 + SiH2I2 → MoHCp2I + SiH3I (Cp is cyclopentadienyl, C5H5)", "note": "Its own record has doubts.", "ωB97M-V": -11.5, "PW6B95-D3(BJ)": -15.9, "PBE0-D3(BJ)": -9.5, "r²SCAN-D4": -5.4}, {"member": "MoH2Cp2 + SiH3N(CH3)2 → MoH(N(CH3)2)Cp2 + SiH4 (Cp is cyclopentadienyl, C5H5)", "note": "Its own record has doubts.", "ωB97M-V": 88.6, "PW6B95-D3(BJ)": 82.0, "PBE0-D3(BJ)": 87.4, "r²SCAN-D4": 78.4}, {"member": "MoH2Cp2 + SiH4 → MoH(SiH3)Cp2 + H2 (Cp is cyclopentadienyl, C5H5)", "ωB97M-V": -26.5, "PW6B95-D3(BJ)": -33.4, "PBE0-D3(BJ)": -31.5, "r²SCAN-D4": -22.8}, {"member": "MoH2Cp2 + SiHCl3 → MoH(SiCl3)Cp2 + H2 (Cp is cyclopentadienyl, C5H5)", "note": "Its own record has doubts.", "ωB97M-V": -77.2, "PW6B95-D3(BJ)": -84.0, "PBE0-D3(BJ)": -77.9, "r²SCAN-D4": -64.8}, {"member": "MoH2Cp2 + TiCl4 → MoHCp2Cl + TiHCl3 (Cp is cyclopentadienyl, C5H5)", "ωB97M-V": 99.7, "PW6B95-D3(BJ)": 107.9, "PBE0-D3(BJ)": 114.7, "r²SCAN-D4": 123.5}, {"member": "MoH2Cp2 + Zn(C2H5)2 → MoH(C2H5)Cp2 + ZnH(C2H5) (Cp is cyclopentadienyl, C5H5)", "note": "Its own record has doubts.", "ωB97M-V": 46.0, "PW6B95-D3(BJ)": 44.9, "PBE0-D3(BJ)": 51.4, "r²SCAN-D4": 48.3}], "agreement": {"margin": 4.0, "all methods": {"on_each_member's_sign": {"agree": 29, "disagree": 0, "too_close_to_tell": 1}, "on_each_pair's_order": {"agree": 394, "disagree": 15, "too_close_to_tell": 26}}, "PW6B95-D3(BJ) against ωB97M-V": {"on_each_member's_sign": {"agree": 30, "disagree": 0}, "on_each_pair's_order": {"agree": 414, "disagree": 0, "too_close_to_tell": 21}, "mean_difference": -4.68, "mean_absolute_difference_as_percent_of_the_mean_size": 9.6, "mean_absolute_difference_in_changes_between_members_as_percent_of_their_mean_size": 4.7}, "PBE0-D3(BJ) against ωB97M-V": {"on_each_member's_sign": {"agree": 29, "disagree": 0, "too_close_to_tell": 1}, "on_each_pair's_order": {"agree": 410, "disagree": 0, "too_close_to_tell": 25}, "mean_difference": 2.96, "mean_absolute_difference_as_percent_of_the_mean_size": 7.2, "mean_absolute_difference_in_changes_between_members_as_percent_of_their_mean_size": 7.3}, "r²SCAN-D4 against ωB97M-V": {"on_each_member's_sign": {"agree": 30, "disagree": 0}, "on_each_pair's_order": {"agree": 399, "disagree": 9, "too_close_to_tell": 27}, "mean_difference": -1.73, "mean_absolute_difference_as_percent_of_the_mean_size": 16.0, "mean_absolute_difference_in_changes_between_members_as_percent_of_their_mean_size": 18.4}}}, {"quantity": "the enthalpy of the fastest path's highest saddle over the free reactants at 298 K, in kJ/mol", "methods_and_checks": ["Single points in def2-TZVPD in PySCF, on ωB97X-D3(BJ) structures (or in a few cases ωB97X-V's) that the learned potential OrbMol-v2 proposed, with harmonic thermal terms. Each is one reaction of free molecules in the gas, which was listed by rule, and the pair may react faster in another way. Against measurements on small molecules, ωB97M-V missed three of our five marks. Its reaction enthalpies are off by 7 kJ/mol on average (8%) in 27 cases with no transition metal, which passed, and by 20 (24%) in 14 with one, which missed. Its 16 rates of abstraction are off threefold on average, which passed. Its 12 other rates are off twentyfold, and their changes between like cases by 106%, which missed. The worst are its only two of transition metals: Ti(NMe2)4 with NH3 is ten million times too slow, for no known reason, and Fe(CO)4 with H2, which changes spin, 20,000 times too fast. Its 20 activation energies are off by 7 kJ/mol (42%), which missed. In that order CCSD(T), which lacks that Ti case, is off by 6%, 16%, elevenfold, eightfold and 21%. Four more cases have no calculated rate. Nearly all the rates are of silanes and germanes, and none is of Mo, W, Ru, Rh or Ir, nor of an exchange between centres, a silylation, an addition to an oxo or a transfer of O."], "members": [{"member": "MoH2Cp2 + (CH3)2NNH2 → MoH(CH3N(CH3)NH)Cp2 + H2 (Cp is cyclopentadienyl, C5H5)", "ωB97M-V": 258.0, "PW6B95-D3(BJ)": 254.8, "PBE0-D3(BJ)": 250.1, "r²SCAN-D4": 239.1}, {"member": "MoH2Cp2 + (CH3)3CNH2 → MoH((CH3)3CNH)Cp2 + H2 (Cp is cyclopentadienyl, C5H5)", "ωB97M-V": 275.3, "PW6B95-D3(BJ)": 271.4, "PBE0-D3(BJ)": 270.9, "r²SCAN-D4": 264.6}, {"member": "MoH2Cp2 + Al(C2H5)3 → MoH(C2H5)Cp2 + AlH(C2H5)2 (Cp is cyclopentadienyl, C5H5)", "ωB97M-V": 138.5, "PW6B95-D3(BJ)": 117.4, "PBE0-D3(BJ)": 134.4, "r²SCAN-D4": 129.8}, {"member": "MoH2Cp2 + Al(CH3)2Cl → MoHCp2Cl + AlH(CH3)2 (Cp is cyclopentadienyl, C5H5)", "ωB97M-V": 90.1, "PW6B95-D3(BJ)": 77.9, "PBE0-D3(BJ)": 86.1, "r²SCAN-D4": 85.7}, {"member": "MoH2Cp2 + Al(CH3)3 → MoH(CH3)Cp2 + AlH(CH3)2 (Cp is cyclopentadienyl, C5H5)", "ωB97M-V": 140.8, "PW6B95-D3(BJ)": 124.4, "PBE0-D3(BJ)": 135.4, "r²SCAN-D4": 132.2}, {"member": "MoH2Cp2 + Al(N(CH3)2)3 → MoH(N(CH3)2)Cp2 + AlH(N(CH3)2)2 (Cp is cyclopentadienyl, C5H5)", "ωB97M-V": 100.2, "PW6B95-D3(BJ)": 82.5, "PBE0-D3(BJ)": 94.8, "r²SCAN-D4": 91.2}, {"member": "MoH2Cp2 + AlCl3 → MoHCp2Cl + AlHCl2 (Cp is cyclopentadienyl, C5H5)", "note": "Its own record has doubts.", "ωB97M-V": 23.1, "PW6B95-D3(BJ)": 11.0, "PBE0-D3(BJ)": 18.5, "r²SCAN-D4": 22.4}, {"member": "MoH2Cp2 + AlI3 → MoHCp2I + AlHI2 (Cp is cyclopentadienyl, C5H5)", "note": "Its own record has doubts.", "ωB97M-V": 17.4, "PW6B95-D3(BJ)": 3.1, "PBE0-D3(BJ)": 9.8, "r²SCAN-D4": 20.8}, {"member": "MoH2Cp2 + BCl3 → MoHCp2Cl + BHCl2 (Cp is cyclopentadienyl, C5H5)", "ωB97M-V": 35.4, "PW6B95-D3(BJ)": 28.2, "PBE0-D3(BJ)": 31.6, "r²SCAN-D4": 36.8}, {"member": "MoH2Cp2 + CH3CH(CH3)OH → MoH(CH3CH(CH3)O)Cp2 + H2 (Cp is cyclopentadienyl, C5H5)", "ωB97M-V": 230.1, "PW6B95-D3(BJ)": 220.2, "PBE0-D3(BJ)": 220.1, "r²SCAN-D4": 200.1}, {"member": "MoH2Cp2 + CH3CH2OH → MoH(CH3CH2O)Cp2 + H2 (Cp is cyclopentadienyl, C5H5)", "ωB97M-V": 229.2, "PW6B95-D3(BJ)": 219.1, "PBE0-D3(BJ)": 219.0, "r²SCAN-D4": 199.0}, {"member": "MoH2Cp2 + CH3OH → MoH(CH3O)Cp2 + H2 (Cp is cyclopentadienyl, C5H5)", "ωB97M-V": 224.0, "PW6B95-D3(BJ)": 215.1, "PBE0-D3(BJ)": 215.1, "r²SCAN-D4": 195.2}, {"member": "MoH2Cp2 + H2O2 → MoH(OOH)Cp2 + H2 (Cp is cyclopentadienyl, C5H5)", "ωB97M-V": 198.5, "PW6B95-D3(BJ)": 186.8, "PBE0-D3(BJ)": 192.0, "r²SCAN-D4": 166.3}, {"member": "MoH2Cp2 + HBr → MoHCp2Br + H2 (Cp is cyclopentadienyl, C5H5)", "ωB97M-V": 82.0, "PW6B95-D3(BJ)": 70.7, "PBE0-D3(BJ)": 80.0, "r²SCAN-D4": 74.8}, {"member": "MoH2Cp2 + HCOOH → MoH(HCOO)Cp2 + H2 (Cp is cyclopentadienyl, C5H5)", "ωB97M-V": 133.8, "PW6B95-D3(BJ)": 126.4, "PBE0-D3(BJ)": 137.9, "r²SCAN-D4": 124.1}, {"member": "MoH2Cp2 + HCl → MoHCp2Cl + H2 (Cp is cyclopentadienyl, C5H5)", "ωB97M-V": 103.4, "PW6B95-D3(BJ)": 93.5, "PBE0-D3(BJ)": 103.4, "r²SCAN-D4": 95.0}, {"member": "MoH2Cp2 + HI → MoHCp2I + H2 (Cp is cyclopentadienyl, C5H5)", "ωB97M-V": 71.7, "PW6B95-D3(BJ)": 57.7, "PBE0-D3(BJ)": 65.5, "r²SCAN-D4": 64.0}, {"member": "MoH2Cp2 + HN(CH3)2 → MoH(N(CH3)2)Cp2 + H2 (Cp is cyclopentadienyl, C5H5)", "ωB97M-V": 271.8, "PW6B95-D3(BJ)": 267.4, "PBE0-D3(BJ)": 268.6, "r²SCAN-D4": 257.6}, {"member": "MoH2Cp2 + N2H4 → MoH(NH2NH)Cp2 + H2 (Cp is cyclopentadienyl, C5H5)", "note": "Its own record has doubts.", "ωB97M-V": 257.0, "PW6B95-D3(BJ)": 254.3, "PBE0-D3(BJ)": 251.9, "r²SCAN-D4": 242.4}, {"member": "MoH2Cp2 + Si2Cl6 → MoH(SiCl3)Cp2 + SiHCl3 (Cp is cyclopentadienyl, C5H5)", "note": "Its own record has doubts.", "ωB97M-V": 80.3, "PW6B95-D3(BJ)": 58.8, "PBE0-D3(BJ)": 60.9, "r²SCAN-D4": 76.5}, {"member": "MoH2Cp2 + Si2H6 → MoH(SiH3)Cp2 + SiH4 (Cp is cyclopentadienyl, C5H5)", "note": "Its own record has doubts.", "ωB97M-V": 185.9, "PW6B95-D3(BJ)": 161.6, "PBE0-D3(BJ)": 155.6, "r²SCAN-D4": 160.0}, {"member": "MoH2Cp2 + SiCl4 → MoHCp2Cl + SiHCl3 (Cp is cyclopentadienyl, C5H5)", "ωB97M-V": 136.4, "PW6B95-D3(BJ)": 121.4, "PBE0-D3(BJ)": 128.1, "r²SCAN-D4": 133.7}, {"member": "MoH2Cp2 + SiH2Cl2 → MoHCp2Cl + SiH3Cl (Cp is cyclopentadienyl, C5H5)", "ωB97M-V": 130.2, "PW6B95-D3(BJ)": 116.7, "PBE0-D3(BJ)": 123.3, "r²SCAN-D4": 126.0}, {"member": "MoH2Cp2 + SiH2I2 → MoHCp2I + SiH3I (Cp is cyclopentadienyl, C5H5)", "note": "Its own record has doubts.", "ωB97M-V": 91.7, "PW6B95-D3(BJ)": 76.7, "PBE0-D3(BJ)": 83.2, "r²SCAN-D4": 89.7}, {"member": "MoH2Cp2 + SiH3N(CH3)2 → MoH(N(CH3)2)Cp2 + SiH4 (Cp is cyclopentadienyl, C5H5)", "note": "Its own record has doubts.", "ωB97M-V": 236.3, "PW6B95-D3(BJ)": 216.5, "PBE0-D3(BJ)": 222.8, "r²SCAN-D4": 212.8}, {"member": "MoH2Cp2 + SiH4 → MoH(SiH3)Cp2 + H2 (Cp is cyclopentadienyl, C5H5)", "ωB97M-V": 204.8, "PW6B95-D3(BJ)": 182.6, "PBE0-D3(BJ)": 174.7, "r²SCAN-D4": 180.4}, {"member": "MoH2Cp2 + SiHCl3 → MoH(SiCl3)Cp2 + H2 (Cp is cyclopentadienyl, C5H5)", "note": "Its own record has doubts.", "ωB97M-V": 148.3, "PW6B95-D3(BJ)": 133.4, "PBE0-D3(BJ)": 139.2, "r²SCAN-D4": 144.2}, {"member": "MoH2Cp2 + TiCl4 → MoHCp2Cl + TiHCl3 (Cp is cyclopentadienyl, C5H5)", "ωB97M-V": 78.4, "PW6B95-D3(BJ)": 68.4, "PBE0-D3(BJ)": 73.9, "r²SCAN-D4": 86.2}, {"member": "MoH2Cp2 + Zn(C2H5)2 → MoH(C2H5)Cp2 + ZnH(C2H5) (Cp is cyclopentadienyl, C5H5)", "note": "Its own record has doubts.", "ωB97M-V": 154.6, "PW6B95-D3(BJ)": 144.0, "PBE0-D3(BJ)": 148.6, "r²SCAN-D4": 138.0}], "agreement": {"margin": 4.0, "all methods": {"on_each_member's_sign": {"agree": 28, "disagree": 0, "too_close_to_tell": 1}, "on_each_pair's_order": {"agree": 376, "disagree": 6, "too_close_to_tell": 24}}, "PW6B95-D3(BJ) against ωB97M-V": {"on_each_member's_sign": {"agree": 28, "disagree": 0, "too_close_to_tell": 1}, "on_each_pair's_order": {"agree": 384, "disagree": 2, "too_close_to_tell": 20}, "mean_difference": -12.6, "mean_absolute_difference_as_percent_of_the_mean_size": 8.4, "mean_absolute_difference_in_changes_between_members_as_percent_of_their_mean_size": 7.4}, "PBE0-D3(BJ) against ωB97M-V": {"on_each_member's_sign": {"agree": 29, "disagree": 0}, "on_each_pair's_order": {"agree": 384, "disagree": 2, "too_close_to_tell": 20}, "mean_difference": -7.99, "mean_absolute_difference_as_percent_of_the_mean_size": 5.5, "mean_absolute_difference_in_changes_between_members_as_percent_of_their_mean_size": 8.0}, "r²SCAN-D4 against ωB97M-V": {"on_each_member's_sign": {"agree": 29, "disagree": 0}, "on_each_pair's_order": {"agree": 386, "disagree": 1, "too_close_to_tell": 19}, "mean_difference": -11.7, "mean_absolute_difference_as_percent_of_the_mean_size": 8.4, "mean_absolute_difference_in_changes_between_members_as_percent_of_their_mean_size": 14.0}}}]}